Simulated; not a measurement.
{"material": "One layer of GaSe-type InTe on one polar layer of α-In₂Se₃-type Ga₂Se₃, in both of its polarities", "series": ["One layer of a semiconductor on one of α-In₂Se₃-type Ga₂Se₃: the semiconductor, and with it the polar layer's strain changes", "One layer of GaSe-type InTe on one polar layer: the polar layer, and with it that layer's strain changes"], "method": "Plane-wave PAW DFT in VASP, with static nuclei and a dipole correction, for a free-standing stack. It's relaxed in r²SCAN+rVV10 at 480 eV and 6×6 k-points, and again in each of rev-vdW-DF2 and optB86b-vdW, on that method's own lattice. The cell has √3×√3 of the semiconductor, on its own lattice, over 2×2 of the polar layer, which is strained to fit it. Their lattices are 30° apart. HSE06-D3(BJ) gives single points on the r²SCAN+rVV10 structures, at 350 eV and 3×3 k-points. Levels are generalised Kohn–Sham ones, on the mesh and the lines of symmetry, or for HSE06 on its mesh and at the main method's edges and valleys. Spin–orbit coupling is left out unless it's named, and starts with spin were tried in r²SCAN+rVV10. Each layer's type of structure is assumed, and it may never have been made in that form. In each polarity, every registry in which the layers share a threefold axis was roughly relaxed in rev-vdW-DF2, with the semiconductor as it is and turned by 60°, and all methods take the lowest. No lower symmetry was tried. The FFT grids are set by hand, so that compared runs share them, and VASP warns wherever one is under its accurate size.", "definitions": "The binding energy is against the layers alone on the same lattice, per area of one interface, and a spacing is between the facing planes of atoms. The potential's step is the electrostatic potential in the vacuum above less that below, and so is positive where the dipole points up. An electron's vacuum level is that much higher below than above. The polarisation is the dipole per area, which is ε₀ times the step. The moved electrons are those that cross the middle of a gap as the layers are put together. A layer's edge is its highest filled or lowest empty state that lies mostly on its atoms, and is null if under 70% of that state does, if it may be a nearly free state, if the filled and empty bands cross, or if none was among the calculated bands.", "known_errors": ["These junctions weren't checked against measurements. The polar layer's strain moves its band edges, and a real junction would have a moiré in its place.", "These methods' gaps, HSE06's included, are usually under a free layer's quasiparticle gap, so they can close the gap, and move charge across it, where a real junction wouldn't."], "layers_from_the_bottom": [{"layer": "α-In₂Se₃-type Ga₂Se₃", "structure": "of α-In₂Se₃'s type", "r²SCAN+rVV10": {"own_lattice_constant_A": 3.776, "strain_percent": -1.45, "size_of_its_own_step_V": 1.322}}, {"layer": "GaSe-type InTe", "structure": "of GaSe's type", "r²SCAN+rVV10": {"own_lattice_constant_A": 4.297, "strain_percent": 0.0, "size_of_its_own_step_V": 0.0}}], "polarities": {"its dipole towards the semiconductor, which lies on its fourfold side": {"spacing_A": {"r²SCAN+rVV10": 3.69}, "potential's_step_V": {"r²SCAN+rVV10": 1.282, "HSE06-D3(BJ)": 1.324}, "electrons_moved_up_to_the_semiconductor_1e12_per_cm2": {"r²SCAN+rVV10": [0.85]}, "gap_eV": {"r²SCAN+rVV10": 1.198, "HSE06": 1.529}, "valence_and_conduction_edges_against_the_vacuum_above_eV": {"r²SCAN+rVV10": [-4.962, -3.763], "HSE06": [-5.173, -3.644]}, "their_places_in_the_common_cell's_folded_zone": {"r²SCAN+rVV10": ["0.54 of the way from Γ to M, with 100% and 0% on the layers from the bottom", "Γ, with 22% and 78% on the layers from the bottom"], "HSE06": ["0.54 of the way from Γ to M, with 100% and 0% on the layers from the bottom", "Γ, with 17% and 83% on the layers from the bottom"]}, "alignment": {"r²SCAN+rVV10": "staggered, with the valence edge on the polar layer and the conduction edge on the semiconductor", "HSE06": "staggered, with the valence edge on the polar layer and the conduction edge on the semiconductor"}, "semiconductor's_valence_and_conduction_edges_over_the_polar_layer's_eV": {"r²SCAN+rVV10": [-0.666, -0.173], "HSE06": [-0.645, -0.298]}, "semiconductor's_edges_against_the_vacuum_below_the_polar_layer_eV": {"r²SCAN+rVV10": [-6.91, -5.045], "HSE06": [-7.143, -4.968]}}, "its dipole away from the semiconductor, which lies on its sixfold side": {"spacing_A": {"r²SCAN+rVV10": 3.63}, "potential's_step_V": {"r²SCAN+rVV10": -1.252, "HSE06-D3(BJ)": -1.329}, "electrons_moved_up_to_the_semiconductor_1e12_per_cm2": {"r²SCAN+rVV10": [-1.46]}, "gap_eV": {"r²SCAN+rVV10": 0.834, "HSE06": 1.203}, "valence_and_conduction_edges_against_the_vacuum_above_eV": {"r²SCAN+rVV10": [-5.64, -4.806], "HSE06": [-5.827, -4.624]}, "their_places_in_the_common_cell's_folded_zone": {"r²SCAN+rVV10": ["0.38 of the way from Γ to M, with 8% and 92% on the layers from the bottom", "Γ, with 99% and 1% on the layers from the bottom"], "HSE06": ["0.38 of the way from Γ to M, with 7% and 93% on the layers from the bottom", "Γ, with 99% and 1% on the layers from the bottom"]}, "alignment": {"r²SCAN+rVV10": "staggered, with the valence edge on the semiconductor and the conduction edge on the polar layer", "HSE06": "staggered, with the valence edge on the semiconductor and the conduction edge on the polar layer"}, "semiconductor's_valence_and_conduction_edges_over_the_polar_layer's_eV": {"r²SCAN+rVV10": [0.552, 1.06], "HSE06": [0.644, 0.997]}, "semiconductor's_edges_against_the_vacuum_below_the_polar_layer_eV": {"r²SCAN+rVV10": [-4.388, -2.494], "HSE06": [-4.499, -2.299]}}}, "changes_as_the_dipole_turns_towards_the_semiconductor": {"energy_meV_per_A2": {"r²SCAN+rVV10": 0.73, "HSE06-D3(BJ)": 1.16}, "methods_agree_on_the_lower_polarity": "yes", "potential's_step_V": {"r²SCAN+rVV10": 2.534, "HSE06-D3(BJ)": 2.653}, "mean_electrostatic_potential_at_the_semiconductor's_atoms_over_the_polar_layer's_V": {"r²SCAN+rVV10": 1.225, "HSE06": 1.295}, "semiconductor's_valence_edge_over_the_polar_layer's_eV": {"r²SCAN+rVV10": -1.218, "HSE06": -1.289, "methods_agree_on_the_sign": "yes"}, "semiconductor's_conduction_edge_over_the_polar_layer's_eV": {"r²SCAN+rVV10": -1.233, "HSE06": -1.294, "methods_agree_on_the_sign": "yes"}}, "r²SCAN+rVV10_structure_with_the_dipole_towards_the_semiconductor": {"cell_A": [[6.446, -3.7216, 0.0], [6.446, 3.7216, 0.0], [0.0, 0.0, 30.0]], "fractional_positions": {"Se": "0.1668 0.1664 0.2398; 0.8325 0.8338 0.3352; 0.6667 0.6667 0.4517; 0.1664 0.6669 0.2398; 0.8338 0.3337 0.3352; 0.6665 0.1689 0.4510; 0.6669 0.1668 0.2398; 0.3337 0.8325 0.3352; 0.1646 0.6665 0.4510; 0.6667 0.6667 0.2397; 0.3333 0.3333 0.3351; 0.1689 0.1646 0.4510", "Ga": "0.0000 0.0000 0.2816; 0.8315 0.8345 0.4126; 0.9999 0.5000 0.2815; 0.8345 0.3340 0.4126; 0.5002 0.9999 0.2815; 0.3340 0.8315 0.4126; 0.5000 0.5002 0.2815; 0.3333 0.3333 0.4124", "Te": "0.6667 0.9972 0.5749; 0.6666 0.0013 0.7604; 0.9972 0.3361 0.5749; 0.0013 0.3320 0.7604; 0.3361 0.6667 0.5749; 0.3320 0.6666 0.7604", "In": "0.0000 0.0000 0.6209; 0.0000 0.0000 0.7137; 0.3333 0.3333 0.6208; 0.3333 0.3333 0.7136; 0.6667 0.6667 0.6222; 0.6667 0.6667 0.7147"}}, "run_times": ["r²SCAN+rVV10 relaxation in VASP, 5 runs (4 to 5 atoms): 229 to 775 s each on 8 vCPUs (AMD EPYC, Intel Xeon).", "rev-vdW-DF2 relaxation in VASP, 3 runs (4 to 5 atoms): 161 to 254 s each on 8 vCPUs (AMD EPYC).", "rev-vdW-DF2 relaxation in VASP, 8 runs (32 atoms): 660 to 2,480 s each on 32 vCPUs (AMD EPYC, Intel Xeon).", "r²SCAN+rVV10 relaxation in VASP, 3 runs (32 atoms): 648 to 1,881 s each on 32 vCPUs (AMD EPYC, Intel Xeon).", "r²SCAN+rVV10 single point and bands in VASP, 2 runs (32 atoms): 1,330 to 1,757 s each on 32 vCPUs (AMD EPYC).", "r²SCAN+rVV10 single points in VASP (12 atoms): 950 s on 16 vCPUs (AMD EPYC).", "rev-vdW-DF2 single point and bands in VASP, 2 runs (32 atoms): 886 to 942 s each on 32 vCPUs (AMD EPYC).", "rev-vdW-DF2 single point and bands with spin–orbit coupling in VASP, 2 runs (32 atoms): 6,399 to 7,954 s each on 32 vCPUs (AMD EPYC, Intel Xeon).", "rev-vdW-DF2 single points in VASP (12 atoms): 940 s on 8 vCPUs (AMD EPYC).", "optB86b-vdW relaxation in VASP, 3 runs (4 to 5 atoms): 146 to 291 s each on 8 vCPUs (AMD EPYC).", "optB86b-vdW relaxation in VASP, 3 runs (32 atoms): 656 to 2,150 s each on 32 vCPUs (AMD EPYC, Intel Xeon).", "optB86b-vdW single point and bands in VASP, 2 runs (32 atoms): 1,025 to 1,118 s each on 32 vCPUs (AMD EPYC).", "optB86b-vdW single points in VASP (12 atoms): 975 s on 8 vCPUs (Intel Xeon).", "r²SCAN+rVV10 single points with spin in VASP, 2 runs (32 atoms): 1,927 to 2,635 s each on 32 vCPUs (AMD EPYC).", "r²SCAN+rVV10 single points of the layers, together and alone, in VASP, 2 runs (32 atoms): 1,382 to 1,612 s each on 32 vCPUs (AMD EPYC, Intel Xeon).", "HSE06-D3(BJ) single point in VASP, 2 runs (32 atoms): 2,150 to 2,436 s each on 32 vCPUs (AMD EPYC)."]}